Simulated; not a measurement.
{"material": "I4/mmm WSi₂(001) on Fm-3m BaTe(100)", "family": "metals on semiconductors and insulators", "design": {"substrate": "BaTe", "film": "WSi2", "fit": 1}, "method": "One abrupt interface between two stoichiometric slabs in vacuum, at 0 K, with the film strained to the substrate. Indices are on the axes of each space group's standard setting. Each crystal was relaxed beforehand in r²SCAN+rVV10 in VASP. The learned potential PET-MAD ranked its faces and endings, and with D3 chose the arrangement, and but for magnetic metals and some other magnets set the film's thinning and inner displacements and each slab's far face, which DFT holds as they are. r²SCAN+rVV10 in our DFT code (PAW, 480 eV, dipole correction) relaxed up to 6 Å on each side of the interface, and the same atoms of each slab alone, for up to three pairs of endings. The values are those of the pair with the highest work of separation less the cost of its two cuts, which is the potential's less what the bare slabs gain in DFT. Band edges are those of the unstrained bulk crystals in HSE06, plus any spin–orbit shift from r²SCAN in VASP, lined up by the atoms' potentials in each slab's middle, and followed to the interface along any field there.", "check_against_measurements": {"summary": "The barriers were compared with published measurements on 249 pairs, whatever face was measured and with a pair's two barriers related by its measured gap, and were 0.45 eV off for electrons and 0.53 for holes (root mean square), with the largest misses on wide gaps. Their differences between two substrates under one metal beat predicting none, though for electrons only narrowly without the gaps of over 5 eV, but those between two metals on one substrate didn't: they were 0.44 eV off against 0.38, though 70% of those measured at 0.2 eV or more had the right sign. The works were compared with those of 62 pairs, mostly from liquid drops on ceramics or glass and then raised by 28% (the median by which the solid metals' calculated surface energies exceed their liquids' measured surface tensions), and were 0.76 J/m² too high on average, most of all on nitrides, SiC and diamond, and their differences were worse than predicting none (1.04 against 0.54 J/m²). The dipole is unchecked. Where two metals' barriers were calculated to differ by 0.65 eV or more, the measured difference was typically a third of that, so a ranking of metals is the calculation's, and may not hold in real contacts. The 25 electron barriers that were calculated at 0.6 eV or less, with 1.5 eV or more for holes, were 0.5 eV too low on average. About a fifth of the library was added after this comparison: most of its magnets, ordered alloys and semimetals, every crystal of over 24 atoms, and those with Pr, Nd or a noble gas. Eleven electron barriers with those metals, seven of them Cr's, were then 0.77 eV off, or 0.43 without Cr on BN, which was 2.2 eV too low. Three more were stopped unfinished.", "properties": {"electron barrier": {"bar": "missed, with an error in a change of substrate of 0.63 eV, against a bar of 0.40 and 1.31 for predicting no change", "least_change_taken_as_resolved": "0.65 eV"}, "hole barrier": {"bar": "missed, with an error in a change of substrate of 0.80 eV, against a bar of 0.40 and 1.71 for predicting no change", "least_change_taken_as_resolved": "0.8 eV"}}, "failed": {"a barrier's change between two metals on one substrate": "an error of 0.44 eV, against a bar of 0.40 and 0.38 for predicting no change", "work of separation": "an error in a change of 1.04 J/m², against a bar of 0.45 and 0.54 for predicting no change"}}, "known_limit": "Against measurements of liquid metals on crystals with a gap, this method's works of separation did worse than predicting no change. They are those of ideal, clean faces, and can be many times the measured ones, above all on diamond, SiC and nitrides. Our DFT code often warns that a k-mesh, which is shifted off Γ, lacks the crystal's symmetry. For 107 bulk crystals with that warning, the HSE06 gaps were within 0.1 eV of VASP's. Its effect on the slabs is untested.", "warnings": ["Nothing tests how far the two crystals would react in time, or whether this interface could be grown. Other faces, endings or oxygen contents can give very different values."], "substrate": {"formula": "BaTe", "space_group": "Fm-3m", "lattice_lengths_A": [7.02, 7.02, 7.02], "face": "(100)", "cells_in_the_ending": 1, "outer_planes_before_relaxing": "BaTe, BaTe at 3.5 Å", "on_the_relaxed_bare_face": "each element's outermost atom lies at a depth of 0.0 Å for Te and 0.1 Å for Ba", "hse06_gap_eV": 2.04, "r2scan_rvv10_gap_without_spin_orbit_coupling_eV": 1.92, "spin_orbit_coupling_included": true, "bare_ionisation_energy_eV": 4.57, "bare_electron_affinity_eV": 2.53}, "film": {"formula": "WSi2", "space_group": "I4/mmm", "lattice_lengths_A": [3.204, 3.204, 7.795], "face": "(001)", "cells_in_the_ending": 1, "outer_planes_before_relaxing": "Si, W at 1.3 Å, Si at 2.6 Å", "on_the_relaxed_bare_face": "each element's outermost atom lies at a depth of 0.0 Å for Si and 1.3 Å for W", "note": "The lattice lengths are the unstrained crystal's, and the bare levels the strained film's.", "bare_work_function_eV": 4.64}, "fit": "5 cells of WSi₂(001) on 2 of BaTe(100), with [2-10] along [001], in 49.3 Å² and 69 atoms; the film is strained by −2.0% and −2.0% in the plane and +0.9% along its normal", "values": {"electron_barrier_eV": 0.77, "hole_barrier_eV": 1.27, "work_of_separation_J_per_m2": 0.89, "shortest_distance_across_A": 2.67, "interface_dipole_eV": 1.34}, "standard_errors": {}, "definitions": {"electron_barrier_eV": "The substrate's conduction edge less the Fermi level.", "hole_barrier_eV": "The Fermi level less the substrate's valence edge.", "work_of_separation_J_per_m2": "The energy to part the interface into two relaxed slabs, with the film still strained.", "shortest_distance_across_A": "The shortest distance between an atom of the substrate and one of the film.", "interface_dipole_eV": "How far joining raises the film's levels against the substrate's, from where a common vacuum level puts them."}, "search": ["the learned potential PET-MAD, with D3's dispersion, relaxed 32 placings, and has a work of separation of 0.76 J/m² for this one", "BaTe ends, before relaxing and in one cell of its face, in BaTe, BaTe at 3.5 Å", "WSi₂ ends, before relaxing and in one cell of its face, in Si, W at 1.3 Å, Si at 2.6 Å"], "other_endings": [], "bonding": "shortest distance across 2.67 Å (Si–Te, the film's atom first); contacts within 1.17 times their covalent radii and 0.7 Å of both atoms' shortest: Si–Te 2.0 per nm² at 2.67 Å, Si–Ba 8.1 per nm² at 3.21–3.34 Å", "structure": {"cell_A": [[4.964, 4.964, 0.0], [-4.964, 4.964, 0.0], [0.0, 0.0, 44.8]], "symbols": "Ba Te Ba Te Ba Te Ba Te Ba Te Ba Te Ba Te Ba Te Ba Te Ba Te Ba Te Ba Te Si W Si Si W Si Si W Si Si W Si Si W Si Si W Si Si W Si Si W Si Si W Si Si W Si Si W Si Si W Si Si W Si Si W Si Si W Si", "substrate_atoms": 24, "positions_from_the_learned_potential_A": [[-2.48, 7.45, 7.17], [0.0, 0.0, 7.09], [-4.96, 4.97, 10.57], [2.49, 2.49, 10.59], [2.48, 2.48, 14.09], [0.0, 0.0, 14.09], [0.0, 0.0, 17.6], [2.48, 2.48, 17.6], [2.42, 2.5, 21.08], [0.04, 9.85, 21.09], [-0.04, 9.6, 24.56], [2.18, 2.56, 24.64], [-2.48, 2.49, 7.17], [0.0, 4.97, 7.09], [0.01, 4.97, 10.57], [-2.48, 2.49, 10.59], [2.48, 7.45, 14.09], [-0.0, 4.96, 14.09], [0.0, 4.96, 17.6], [2.48, 7.45, 17.6], [2.53, 7.38, 21.1], [-0.05, 4.99, 21.08], [-0.1, 5.19, 24.54], [-2.27, 2.29, 24.61], [2.11, 3.2, 37.71], [1.11, 5.19, 36.38], [2.11, 3.2, 35.13], [1.11, 5.19, 33.81], [2.1, 3.2, 32.51], [1.11, 5.19, 31.19], [2.11, 3.21, 29.88], [1.11, 5.19, 28.58], [2.13, 3.13, 27.29], [0.12, 7.17, 37.71], [4.09, 4.19, 36.38], [0.12, 7.17, 35.13], [4.09, 4.19, 33.81], [0.12, 7.17, 32.51], [4.09, 4.19, 31.19], [0.12, 7.18, 29.87], [4.09, 4.21, 28.58], [0.12, 7.21, 27.27], [-3.85, 5.19, 37.71], [0.12, 2.21, 36.38], [-3.85, 5.18, 35.13], [0.12, 2.21, 33.81], [-3.85, 5.19, 32.51], [0.12, 2.21, 31.2], [-3.86, 5.2, 29.9], [0.12, 2.2, 28.64], [-3.76, 5.21, 27.36], [-0.87, 4.19, 37.71], [-1.87, 6.18, 36.38], [-0.87, 4.19, 35.13], [-1.87, 6.18, 33.81], [-0.87, 4.19, 32.51], [-1.86, 6.18, 31.21], [-0.86, 4.19, 29.9], [-1.85, 6.17, 28.66], [-0.92, 4.14, 27.37], [3.1, 6.18, 37.71], [-2.86, 3.2, 36.38], [3.1, 6.18, 35.13], [-2.86, 3.2, 33.81], [3.1, 6.18, 32.51], [-2.86, 3.2, 31.21], [3.09, 6.17, 29.88], [-2.87, 3.21, 28.69], [3.05, 6.29, 27.29]], "relaxed_positions_A": [[-2.48, 7.45, 7.17], [0.0, 0.0, 7.09], [-4.96, 4.97, 10.57], [2.49, 2.49, 10.59], [2.48, 2.48, 14.09], [0.0, 0.0, 14.09], [0.0, 0.0, 17.6], [2.48, 2.48, 17.6], [2.4, 2.62, 21.1], [-0.08, 10.07, 21.1], [-0.21, 10.24, 24.6], [2.24, 2.85, 24.73], [-2.48, 2.49, 7.17], [0.0, 4.97, 7.09], [0.01, 4.97, 10.57], [-2.48, 2.49, 10.59], [2.48, 7.45, 14.09], [0.0, 4.96, 14.09], [0.0, 4.96, 17.6], [2.48, 7.45, 17.6], [2.41, 7.59, 21.09], [-0.08, 5.11, 21.1], [-0.19, 5.35, 24.61], [-2.64, 2.82, 24.48], [2.2, 3.02, 37.84], [1.2, 5.0, 36.51], [2.19, 3.02, 35.27], [1.2, 5.0, 33.95], [2.19, 3.02, 32.64], [1.2, 5.01, 31.33], [2.19, 3.02, 30.01], [1.21, 5.02, 28.69], [2.18, 3.01, 27.4], [0.21, 6.99, 37.84], [4.18, 4.01, 36.51], [0.21, 6.99, 35.27], [4.18, 4.01, 33.95], [0.21, 6.99, 32.64], [4.18, 4.01, 31.33], [0.19, 6.99, 30.0], [4.18, 4.0, 28.71], [0.27, 7.05, 27.41], [-3.76, 5.01, 37.84], [0.21, 2.03, 36.51], [-3.76, 5.0, 35.27], [0.21, 2.03, 33.95], [-3.76, 5.01, 32.64], [0.2, 2.03, 31.33], [-3.77, 5.02, 30.01], [0.2, 2.03, 28.71], [-3.7, 4.94, 27.44], [-0.78, 4.01, 37.84], [-1.78, 6.0, 36.51], [-0.78, 4.01, 35.27], [-1.78, 6.0, 33.95], [-0.79, 4.01, 32.64], [-1.78, 6.0, 31.33], [-0.77, 4.02, 30.01], [-1.78, 5.99, 28.72], [-0.86, 3.96, 27.44], [3.19, 6.0, 37.84], [-2.77, 3.02, 36.51], [3.19, 6.0, 35.27], [-2.77, 3.02, 33.95], [3.18, 6.0, 32.64], [-2.77, 3.02, 31.35], [3.19, 5.98, 30.0], [-2.77, 3.02, 28.84], [3.15, 6.07, 27.41]], "largest_force_eV_per_A": 0.051}, "run_times": ["structure search with the learned potential PET-MAD and D3 (69 atoms): 87 s on 16 vCPUs (AMD EPYC).", "r²SCAN+rVV10 potentials and edges of a bulk crystal in our DFT code (2 atoms): 9 s on 16 vCPUs (AMD EPYC).", "HSE06 band edges of a bulk crystal in our DFT code (2 atoms): 9 s on 16 vCPUs (AMD EPYC).", "r²SCAN+rVV10 relaxation of a slab in our DFT code, 3 runs (24 to 69 atoms): 24 to 144 s each on 16 vCPUs (AMD EPYC).", "r²SCAN+rVV10 single point of a slab in our DFT code, 3 runs (24 to 69 atoms): 35 to 156 s each on 16 vCPUs (AMD EPYC)."]}